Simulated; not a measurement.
{"series": "Selective deposition: RuCp₂ [bis(cyclopentadienyl)ruthenium] on a layer of butanal on each surface", "what_changes": "the surface", "about": "These values are gathered from the members' own records, and the series may have further members that aren't given here. A pair of members is compared in the methods that have both. The methods disagree on it if two put it in opposite orders, each by more than any stated margin, and it's otherwise too close to tell if one is within that margin. Signs are counted likewise. A percentage is null where the mean size is within the margin. Agreement between methods doesn't show that they're right.", "quantities": [{"quantity": "the whole precursor's adsorption energy on the full layer, in eV", "methods_and_checks": ["Plane-wave PAW DFT on slabs in the DFT code. Learned potentials proposed the structures, r²SCAN+rVV10 converged them, and any other method is a single point on those. Energies have no zero-point terms. Each member has the fastest of its searched reactions, by transition-state theory at 250 °C and 10 Pa, so the sort can change along the series. A product can fall back until its by-product leaves, or until a further step uses it up, which is assumed to take a second. An H atom that splits off an arriving molecule on a metal is assumed not to return. The layer is one packing in a small periodic cell, on an ideal slab, and a missing molecule repeats in every cell. A real layer has a range of gaps, and boundaries and dirt, and can spread aside to make room. A co-reactant can also change it, as by hydrolysing a silane's remaining ligands. So these numbers don't say whether a real film grows. No barrier in a layer has been checked against a measurement. Forty cases on layers were searched again, from another seed and with twice the effort. In r²SCAN+rVV10, 76 bound states moved by 0.06 eV on average (5% of the binding), and three were lower by 0.2 to 0.9 eV. 126 reactions' tops moved by 0.15 eV (13% of their mean distance from the gas's level): 12 were lower by 0.2 to 1.3 eV, and 14 higher by 0.2 to 1.0. So the fastest rate at 250 °C moved over a hundredfold on 17 of 75 faces. Both searches share their potentials and their rules for sites, and can miss the same path. These are calculated steps on ideal slabs, and no forecast of whether or where a film grows, even where the methods agree. A rule that we built on such steps called 22 of 50 published cases of selective deposition rightly (44%), where always saying “no selectivity” gets 25."], "members": [{"member": "amorphous Si₃N₄ with 4.3 NH₂ and 4.3 NH per nm²", "r²SCAN+rVV10": -0.92, "rev-vdW-DF2": -0.79, "optB88-vdW": -1.06, "HSE06-D3(BJ)": -0.99}, {"member": "bare Ru(0001)", "r²SCAN+rVV10": -0.72, "rev-vdW-DF2": -0.61, "optB88-vdW": -0.83}, {"member": "bare TiN(100)", "r²SCAN+rVV10": -0.63, "rev-vdW-DF2": -0.49, "optB88-vdW": -0.78}], "agreement": {"margin": 0.1, "all methods": {"on_each_member's_sign": {"agree": 3, "disagree": 0}, "on_each_pair's_order": {"agree": 2, "disagree": 0, "too_close_to_tell": 1}}, "rev-vdW-DF2 against r²SCAN+rVV10": {"on_each_member's_sign": {"agree": 3, "disagree": 0}, "on_each_pair's_order": {"agree": 2, "disagree": 0, "too_close_to_tell": 1}, "mean_difference": 0.127, "mean_absolute_difference_as_percent_of_the_mean_size": 16.7, "mean_absolute_difference_in_changes_between_members_as_percent_of_their_mean_size": 10.3}, "optB88-vdW against r²SCAN+rVV10": {"on_each_member's_sign": {"agree": 3, "disagree": 0}, "on_each_pair's_order": {"agree": 2, "disagree": 0, "too_close_to_tell": 1}, "mean_difference": -0.133, "mean_absolute_difference_as_percent_of_the_mean_size": 17.6, "mean_absolute_difference_in_changes_between_members_as_percent_of_their_mean_size": 13.8}}}, {"quantity": "the energy of the fastest reaction's top on the full layer, from the reactants, in eV", "methods_and_checks": ["Plane-wave PAW DFT on slabs in the DFT code. Learned potentials proposed the structures, r²SCAN+rVV10 converged them, and any other method is a single point on those. Energies have no zero-point terms. Each member has the fastest of its searched reactions, by transition-state theory at 250 °C and 10 Pa, so the sort can change along the series. A product can fall back until its by-product leaves, or until a further step uses it up, which is assumed to take a second. An H atom that splits off an arriving molecule on a metal is assumed not to return. The layer is one packing in a small periodic cell, on an ideal slab, and a missing molecule repeats in every cell. A real layer has a range of gaps, and boundaries and dirt, and can spread aside to make room. A co-reactant can also change it, as by hydrolysing a silane's remaining ligands. So these numbers don't say whether a real film grows. No barrier in a layer has been checked against a measurement. Forty cases on layers were searched again, from another seed and with twice the effort. In r²SCAN+rVV10, 76 bound states moved by 0.06 eV on average (5% of the binding), and three were lower by 0.2 to 0.9 eV. 126 reactions' tops moved by 0.15 eV (13% of their mean distance from the gas's level): 12 were lower by 0.2 to 1.3 eV, and 14 higher by 0.2 to 1.0. So the fastest rate at 250 °C moved over a hundredfold on 17 of 75 faces. Both searches share their potentials and their rules for sites, and can miss the same path. These are calculated steps on ideal slabs, and no forecast of whether or where a film grows, even where the methods agree. A rule that we built on such steps called 22 of 50 published cases of selective deposition rightly (44%), where always saying “no selectivity” gets 25."], "members": [{"member": "amorphous Si₃N₄ with 4.3 NH₂ and 4.3 NH per nm²", "note": "N–H* + RuCp₂ → N–Ru(C₅H₅)* + CpH.", "rev-vdW-DF2": 1.63, "optB88-vdW": 1.33, "HSE06-D3(BJ)": 1.7}, {"member": "bare Ru(0001)", "note": "RuCp₂ → C₁₀H₉Ru* + H*, by C–H scission. Somewhere on its path inhibitors have moved across the face, with no barrier calculated for that.", "r²SCAN+rVV10": 1.15, "rev-vdW-DF2": 1.33, "optB88-vdW": 1.07}, {"member": "bare TiN(100)", "note": "RuCp₂ → C₁₀H₉Ru* + H*, by C–H scission, with the H going to the face's N. Somewhere on its path inhibitors have moved across the face, with no barrier calculated for that.", "r²SCAN+rVV10": 3.09, "rev-vdW-DF2": 3.13, "optB88-vdW": 2.81}]}, {"quantity": "the whole precursor's adsorption energy on the layer with one molecule missing, in eV", "methods_and_checks": ["Plane-wave PAW DFT on slabs in the DFT code. Learned potentials proposed the structures, r²SCAN+rVV10 converged them, and any other method is a single point on those. Energies have no zero-point terms. Each member has the fastest of its searched reactions, by transition-state theory at 250 °C and 10 Pa, so the sort can change along the series. A product can fall back until its by-product leaves, or until a further step uses it up, which is assumed to take a second. An H atom that splits off an arriving molecule on a metal is assumed not to return. The layer is one packing in a small periodic cell, on an ideal slab, and a missing molecule repeats in every cell. A real layer has a range of gaps, and boundaries and dirt, and can spread aside to make room. A co-reactant can also change it, as by hydrolysing a silane's remaining ligands. So these numbers don't say whether a real film grows. No barrier in a layer has been checked against a measurement. Forty cases on layers were searched again, from another seed and with twice the effort. In r²SCAN+rVV10, 76 bound states moved by 0.06 eV on average (5% of the binding), and three were lower by 0.2 to 0.9 eV. 126 reactions' tops moved by 0.15 eV (13% of their mean distance from the gas's level): 12 were lower by 0.2 to 1.3 eV, and 14 higher by 0.2 to 1.0. So the fastest rate at 250 °C moved over a hundredfold on 17 of 75 faces. Both searches share their potentials and their rules for sites, and can miss the same path. These are calculated steps on ideal slabs, and no forecast of whether or where a film grows, even where the methods agree. A rule that we built on such steps called 22 of 50 published cases of selective deposition rightly (44%), where always saying “no selectivity” gets 25."], "members": [{"member": "bare Ru(0001)", "r²SCAN+rVV10": -0.89, "rev-vdW-DF2": -0.78, "optB88-vdW": -1.02}, {"member": "bare TiN(100)", "r²SCAN+rVV10": -0.65, "rev-vdW-DF2": -0.48, "optB88-vdW": -0.76}], "agreement": {"margin": 0.1, "all methods": {"on_each_member's_sign": {"agree": 2, "disagree": 0}, "on_each_pair's_order": {"agree": 1, "disagree": 0}}, "rev-vdW-DF2 against r²SCAN+rVV10": {"on_each_member's_sign": {"agree": 2, "disagree": 0}, "on_each_pair's_order": {"agree": 1, "disagree": 0}, "mean_difference": 0.14, "mean_absolute_difference_as_percent_of_the_mean_size": 18.2, "mean_absolute_difference_in_changes_between_members_as_percent_of_their_mean_size": 25.0}, "optB88-vdW against r²SCAN+rVV10": {"on_each_member's_sign": {"agree": 2, "disagree": 0}, "on_each_pair's_order": {"agree": 1, "disagree": 0}, "mean_difference": -0.12, "mean_absolute_difference_as_percent_of_the_mean_size": 15.6, "mean_absolute_difference_in_changes_between_members_as_percent_of_their_mean_size": 8.3}}}, {"quantity": "the energy of the fastest reaction's top on the layer with one molecule missing, from the reactants, in eV", "methods_and_checks": ["Plane-wave PAW DFT on slabs in the DFT code. Learned potentials proposed the structures, r²SCAN+rVV10 converged them, and any other method is a single point on those. Energies have no zero-point terms. Each member has the fastest of its searched reactions, by transition-state theory at 250 °C and 10 Pa, so the sort can change along the series. A product can fall back until its by-product leaves, or until a further step uses it up, which is assumed to take a second. An H atom that splits off an arriving molecule on a metal is assumed not to return. The layer is one packing in a small periodic cell, on an ideal slab, and a missing molecule repeats in every cell. A real layer has a range of gaps, and boundaries and dirt, and can spread aside to make room. A co-reactant can also change it, as by hydrolysing a silane's remaining ligands. So these numbers don't say whether a real film grows. No barrier in a layer has been checked against a measurement. Forty cases on layers were searched again, from another seed and with twice the effort. In r²SCAN+rVV10, 76 bound states moved by 0.06 eV on average (5% of the binding), and three were lower by 0.2 to 0.9 eV. 126 reactions' tops moved by 0.15 eV (13% of their mean distance from the gas's level): 12 were lower by 0.2 to 1.3 eV, and 14 higher by 0.2 to 1.0. So the fastest rate at 250 °C moved over a hundredfold on 17 of 75 faces. Both searches share their potentials and their rules for sites, and can miss the same path. These are calculated steps on ideal slabs, and no forecast of whether or where a film grows, even where the methods agree. A rule that we built on such steps called 22 of 50 published cases of selective deposition rightly (44%), where always saying “no selectivity” gets 25."], "members": [{"member": "bare Ru(0001)", "note": "RuCp₂ → C₁₀H₉Ru* + H*, by C–H scission. Somewhere on its path inhibitors have moved across the face, with no barrier calculated for that.", "r²SCAN+rVV10": -0.67, "rev-vdW-DF2": -0.36, "optB88-vdW": -0.43}, {"member": "bare TiN(100)", "note": "[C₄H₇O]* + RuCp₂ → C₅H₅* + [C₄H₇O]Ru(C₅H₅)*, where the inhibitor's group is in square brackets. Its top is a constrained structure, and no saddle. ", "r²SCAN+rVV10": 2.86, "rev-vdW-DF2": 3.18, "optB88-vdW": 2.73}], "agreement": {"margin": 0.1, "all methods": {"on_each_member's_sign": {"agree": 2, "disagree": 0}, "on_each_pair's_order": {"agree": 1, "disagree": 0}}, "rev-vdW-DF2 against r²SCAN+rVV10": {"on_each_member's_sign": {"agree": 2, "disagree": 0}, "on_each_pair's_order": {"agree": 1, "disagree": 0}, "mean_difference": 0.315, "mean_absolute_difference_as_percent_of_the_mean_size": 17.8, "mean_absolute_difference_in_changes_between_members_as_percent_of_their_mean_size": 0.3}, "optB88-vdW against r²SCAN+rVV10": {"on_each_member's_sign": {"agree": 2, "disagree": 0}, "on_each_pair's_order": {"agree": 1, "disagree": 0}, "mean_difference": 0.055, "mean_absolute_difference_as_percent_of_the_mean_size": 10.5, "mean_absolute_difference_in_changes_between_members_as_percent_of_their_mean_size": 10.5}}}]}